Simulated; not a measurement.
{"series": "Wet etching of Si(SiH₃)F₂–SiH₃ by HF", "what_changes": "the number of explicit waters", "about": "These values are gathered from the members' own records, and the series may have further members that aren't given here. A pair of members is compared in the methods that have both. The methods disagree on it if two put it in opposite orders, each by more than any stated margin, and it's otherwise too close to tell if one is within that margin. Signs are counted likewise. A percentage is null where the mean size is within the margin. Agreement between methods doesn't show that they're right.", "quantities": [{"quantity": "the free-energy barrier at 25 °C, in kJ/mol, as the largest rise from the separate reactants, their complex or an intermediate", "methods_and_checks": ["Each cluster is a free molecule, whose name gives the bond that breaks after a dash, or as atoms 1 and 2 of its SMILES, and one step's rate isn't a film's etch rate. The functionals' values are def2-TZVPD single points by PySCF 2.15.1, in SMD water unless another continuum is named, on B3LYP-D4's structures, which a learned potential proposed, and with B3LYP-D4's vibrations. Any CCSD(T) is Psi4 1.11's DLPNO, with MP2's correction to the basis limit and ωB97M-V's solvation. The separate reactants are the cluster alone, and the etchant with its waters, each at 1 mol/L but for water, which is pure. Every method's barrier is along the path whose top is the lowest found by ωB97M-V, though it may start from a minimum beside that path, and every method's highest free energy is on that same path, which needn't be the lowest by the other methods. These calculations missed their check against measurements. ωB97M-V's barriers are 13 kJ/mol (17%) off on average for molecules in water, and order 49 of 53 clearly different pairs rightly, but its differences are about as far off as the measured ones are large. Against films' etch rates it's 27 kJ/mol (30%) off for Si, Ge and their compounds, and 44 (54%) too low for metals' oxides. It orders only 24 of 35 clear pairs of films rightly, and wrongly makes nitride faster than silica in dilute HF, and Ge slower than Si in H₂O₂."], "members": [{"member": "no further water molecules", "note": "Direct.", "ωB97M-V": 164.1, "PBE0-D3(BJ)": 162.2, "r²SCAN-D4": 144.2, "LC-ωPBE-D3(BJ)": 167.7, "CCSD(T)": 180.0, "ωB97M-V in C-PCM": 166.2}, {"member": "1 further water molecule", "note": "Direct.", "ωB97M-V": 114.1, "PBE0-D3(BJ)": 117.9, "r²SCAN-D4": 106.3, "LC-ωPBE-D3(BJ)": 129.1, "CCSD(T)": 129.5, "ωB97M-V in C-PCM": 137.0}, {"member": "2 further water molecules", "note": "Associative.", "ωB97M-V": 89.2, "PBE0-D3(BJ)": 91.8, "r²SCAN-D4": 79.6, "LC-ωPBE-D3(BJ)": 105.3, "CCSD(T)": 105.2, "ωB97M-V in C-PCM": 107.9}, {"member": "3 further water molecules", "note": "Associative.", "ωB97M-V": 69.7, "PBE0-D3(BJ)": 78.1, "r²SCAN-D4": 65.5, "LC-ωPBE-D3(BJ)": 87.9, "CCSD(T)": 84.6, "ωB97M-V in C-PCM": 81.4}, {"member": "4 further water molecules", "note": "Associative.", "ωB97M-V": 64.0, "PBE0-D3(BJ)": 74.4, "r²SCAN-D4": 60.0, "LC-ωPBE-D3(BJ)": 83.0, "CCSD(T)": 77.4, "ωB97M-V in C-PCM": 73.7}, {"member": "6 further water molecules", "note": "Associative. Its record lists a doubt.", "ωB97M-V": 73.7, "PBE0-D3(BJ)": 86.2, "r²SCAN-D4": 75.5, "LC-ωPBE-D3(BJ)": 97.8, "ωB97M-V in C-PCM": 88.0}], "agreement": {"margin": 4.0, "all methods": {"on_each_member's_sign": {"agree": 6, "disagree": 0}, "on_each_pair's_order": {"agree": 13, "disagree": 0, "too_close_to_tell": 2}}, "PBE0-D3(BJ) against ωB97M-V": {"on_each_member's_sign": {"agree": 6, "disagree": 0}, "on_each_pair's_order": {"agree": 13, "disagree": 0, "too_close_to_tell": 2}, "mean_difference": 5.97, "mean_absolute_difference_as_percent_of_the_mean_size": 6.9, "mean_absolute_difference_in_changes_between_members_as_percent_of_their_mean_size": 15.4}, "r²SCAN-D4 against ωB97M-V": {"on_each_member's_sign": {"agree": 6, "disagree": 0}, "on_each_pair's_order": {"agree": 14, "disagree": 0, "too_close_to_tell": 1}, "mean_difference": -7.28, "mean_absolute_difference_as_percent_of_the_mean_size": 8.2, "mean_absolute_difference_in_changes_between_members_as_percent_of_their_mean_size": 19.9}, "LC-ωPBE-D3(BJ) against ωB97M-V": {"on_each_member's_sign": {"agree": 6, "disagree": 0}, "on_each_pair's_order": {"agree": 14, "disagree": 0, "too_close_to_tell": 1}, "mean_difference": 16.0, "mean_absolute_difference_as_percent_of_the_mean_size": 16.7, "mean_absolute_difference_in_changes_between_members_as_percent_of_their_mean_size": 18.0}, "ωB97M-V in C-PCM against ωB97M-V": {"on_each_member's_sign": {"agree": 6, "disagree": 0}, "on_each_pair's_order": {"agree": 14, "disagree": 0, "too_close_to_tell": 1}, "mean_difference": 13.2, "mean_absolute_difference_as_percent_of_the_mean_size": 13.8, "mean_absolute_difference_in_changes_between_members_as_percent_of_their_mean_size": 20.6}, "CCSD(T) against ωB97M-V": {"on_each_member's_sign": {"agree": 5, "disagree": 0}, "on_each_pair's_order": {"agree": 10, "disagree": 0}, "mean_difference": 15.1, "mean_absolute_difference_as_percent_of_the_mean_size": 15.1, "mean_absolute_difference_in_changes_between_members_as_percent_of_their_mean_size": 2.5}}}, {"quantity": "the path's highest free energy above the separate reactants at 25 °C, in kJ/mol", "methods_and_checks": ["Each cluster is a free molecule, whose name gives the bond that breaks after a dash, or as atoms 1 and 2 of its SMILES, and one step's rate isn't a film's etch rate. The functionals' values are def2-TZVPD single points by PySCF 2.15.1, in SMD water unless another continuum is named, on B3LYP-D4's structures, which a learned potential proposed, and with B3LYP-D4's vibrations. Any CCSD(T) is Psi4 1.11's DLPNO, with MP2's correction to the basis limit and ωB97M-V's solvation. The separate reactants are the cluster alone, and the etchant with its waters, each at 1 mol/L but for water, which is pure. Every method's barrier is along the path whose top is the lowest found by ωB97M-V, though it may start from a minimum beside that path, and every method's highest free energy is on that same path, which needn't be the lowest by the other methods. These calculations missed their check against measurements. ωB97M-V's barriers are 13 kJ/mol (17%) off on average for molecules in water, and order 49 of 53 clearly different pairs rightly, but its differences are about as far off as the measured ones are large. Against films' etch rates it's 27 kJ/mol (30%) off for Si, Ge and their compounds, and 44 (54%) too low for metals' oxides. It orders only 24 of 35 clear pairs of films rightly, and wrongly makes nitride faster than silica in dilute HF, and Ge slower than Si in H₂O₂."], "members": [{"member": "no further water molecules", "ωB97M-V": 164.1, "PBE0-D3(BJ)": 162.2, "r²SCAN-D4": 144.2, "LC-ωPBE-D3(BJ)": 167.7, "CCSD(T)": 180.0, "ωB97M-V in C-PCM": 166.2}, {"member": "1 further water molecule", "ωB97M-V": 114.1, "PBE0-D3(BJ)": 117.9, "r²SCAN-D4": 106.3, "LC-ωPBE-D3(BJ)": 129.1, "CCSD(T)": 129.5, "ωB97M-V in C-PCM": 137.0}, {"member": "2 further water molecules", "ωB97M-V": 89.2, "PBE0-D3(BJ)": 91.8, "r²SCAN-D4": 79.6, "LC-ωPBE-D3(BJ)": 105.3, "CCSD(T)": 105.2, "ωB97M-V in C-PCM": 107.9}, {"member": "3 further water molecules", "ωB97M-V": 69.7, "PBE0-D3(BJ)": 78.1, "r²SCAN-D4": 65.5, "LC-ωPBE-D3(BJ)": 87.9, "CCSD(T)": 84.6, "ωB97M-V in C-PCM": 81.4}, {"member": "4 further water molecules", "ωB97M-V": 64.0, "PBE0-D3(BJ)": 74.4, "r²SCAN-D4": 60.0, "LC-ωPBE-D3(BJ)": 83.0, "CCSD(T)": 77.4, "ωB97M-V in C-PCM": 73.7}, {"member": "6 further water molecules", "ωB97M-V": 73.7, "PBE0-D3(BJ)": 86.2, "r²SCAN-D4": 75.5, "LC-ωPBE-D3(BJ)": 97.8, "ωB97M-V in C-PCM": 88.0}], "agreement": {"margin": 4.0, "all methods": {"on_each_member's_sign": {"agree": 6, "disagree": 0}, "on_each_pair's_order": {"agree": 13, "disagree": 0, "too_close_to_tell": 2}}, "PBE0-D3(BJ) against ωB97M-V": {"on_each_member's_sign": {"agree": 6, "disagree": 0}, "on_each_pair's_order": {"agree": 13, "disagree": 0, "too_close_to_tell": 2}, "mean_difference": 5.97, "mean_absolute_difference_as_percent_of_the_mean_size": 6.9, "mean_absolute_difference_in_changes_between_members_as_percent_of_their_mean_size": 15.4}, "r²SCAN-D4 against ωB97M-V": {"on_each_member's_sign": {"agree": 6, "disagree": 0}, "on_each_pair's_order": {"agree": 14, "disagree": 0, "too_close_to_tell": 1}, "mean_difference": -7.28, "mean_absolute_difference_as_percent_of_the_mean_size": 8.2, "mean_absolute_difference_in_changes_between_members_as_percent_of_their_mean_size": 19.9}, "LC-ωPBE-D3(BJ) against ωB97M-V": {"on_each_member's_sign": {"agree": 6, "disagree": 0}, "on_each_pair's_order": {"agree": 14, "disagree": 0, "too_close_to_tell": 1}, "mean_difference": 16.0, "mean_absolute_difference_as_percent_of_the_mean_size": 16.7, "mean_absolute_difference_in_changes_between_members_as_percent_of_their_mean_size": 18.0}, "ωB97M-V in C-PCM against ωB97M-V": {"on_each_member's_sign": {"agree": 6, "disagree": 0}, "on_each_pair's_order": {"agree": 14, "disagree": 0, "too_close_to_tell": 1}, "mean_difference": 13.2, "mean_absolute_difference_as_percent_of_the_mean_size": 13.8, "mean_absolute_difference_in_changes_between_members_as_percent_of_their_mean_size": 20.6}, "CCSD(T) against ωB97M-V": {"on_each_member's_sign": {"agree": 5, "disagree": 0}, "on_each_pair's_order": {"agree": 10, "disagree": 0}, "mean_difference": 15.1, "mean_absolute_difference_as_percent_of_the_mean_size": 15.1, "mean_absolute_difference_in_changes_between_members_as_percent_of_their_mean_size": 2.5}}}]}